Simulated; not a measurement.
{"series": "Adsorption of compounds of W on Si(100)-(2×1), with one Cl on each dimer atom", "what_changes": "the ligands", "about": "These values are gathered from the members' own records, and the series may have further members that aren't given here. A pair of members is compared in the methods that have both. The methods disagree on it if two put it in opposite orders, each by more than any stated margin, and it's otherwise too close to tell if one is within that margin. Signs are counted likewise. A percentage is null where the mean size is within the margin. Agreement between methods doesn't show that they're right.", "quantities": [{"quantity": "adsorption energy, in eV", "methods_and_checks": ["Plane-wave PAW DFT, with one adsorbate in a periodic slab's cell. A learned potential proposed the poses, r²SCAN+rVV10 relaxed the best, and the other functionals took its lowest structure, which they relaxed again on metals and left as it was elsewhere, so another form may be lower in them. Each value is for the lowest structure found in which the adsorbate stays whole, counted from the clean slab and the free adsorbate, and is negative for binding. A member that reacted in every start, or in effect in its lowest structure, is missing. Reactions weren't searched for and no barrier was calculated, so a member with no remark on a lower product may be only metastable too. Members can also differ in their cell, as each one's coverage shows, and unlike surfaces in their slab's thickness and in how fully they're ended."], "members": [{"member": "WOCl4", "note": "0.8 per nm²; W partly bonded to the surface's Cl at 3.32 Å; its class is unchecked against measurements", "r²SCAN+rVV10": -0.46, "rev-vdW-DF2": -0.4, "RPBE-D3": -0.37, "HSE06-D3": -0.58, "ωB97M-V": -0.52}, {"member": "WCl5", "note": "0.8 per nm²; no bond to the surface; its class is unchecked against measurements", "r²SCAN+rVV10": -0.4, "rev-vdW-DF2": -0.35, "RPBE-D3": -0.38, "HSE06-D3": -0.54, "ωB97M-V": -0.46}, {"member": "WCl6", "note": "0.8 per nm²; no bond to the surface; its class is unchecked against measurements", "r²SCAN+rVV10": -0.36, "rev-vdW-DF2": -0.32, "RPBE-D3": -0.32, "HSE06-D3": -0.46, "ωB97M-V": -0.4}, {"member": "W(CO)6", "note": "0.8 per nm²; no bond to the surface; its class is unchecked against measurements", "r²SCAN+rVV10": -0.34, "rev-vdW-DF2": -0.18, "RPBE-D3": -0.15, "HSE06-D3": -0.37, "ωB97M-V": -0.46}, {"member": "W(NtBu)2(NMe2)2", "note": "0.4 per nm²; no bond to the surface; its class is unchecked against measurements; its own record has a doubt", "r²SCAN+rVV10": -0.61, "rev-vdW-DF2": -0.53, "RPBE-D3": -0.54, "HSE06-D3": -0.67}], "agreement": {"margin": 0.05, "all methods": {"on_each_member's_sign": {"agree": 5, "disagree": 0}, "on_each_pair's_order": {"agree": 5, "disagree": 1, "too_close_to_tell": 4}}, "rev-vdW-DF2 against r²SCAN+rVV10": {"on_each_member's_sign": {"agree": 5, "disagree": 0}, "on_each_pair's_order": {"agree": 7, "disagree": 0, "too_close_to_tell": 3}, "mean_difference": 0.078, "mean_absolute_difference_as_percent_of_the_mean_size": 18.0, "mean_absolute_difference_in_changes_between_members_as_percent_of_their_mean_size": 42.2}, "RPBE-D3 against r²SCAN+rVV10": {"on_each_member's_sign": {"agree": 5, "disagree": 0}, "on_each_pair's_order": {"agree": 6, "disagree": 0, "too_close_to_tell": 4}, "mean_difference": 0.082, "mean_absolute_difference_as_percent_of_the_mean_size": 18.9, "mean_absolute_difference_in_changes_between_members_as_percent_of_their_mean_size": 60.9}, "HSE06-D3 against r²SCAN+rVV10": {"on_each_member's_sign": {"agree": 5, "disagree": 0}, "on_each_pair's_order": {"agree": 7, "disagree": 0, "too_close_to_tell": 3}, "mean_difference": -0.09, "mean_absolute_difference_as_percent_of_the_mean_size": 20.7, "mean_absolute_difference_in_changes_between_members_as_percent_of_their_mean_size": 43.8}, "ωB97M-V against r²SCAN+rVV10": {"on_each_member's_sign": {"agree": 4, "disagree": 0}, "on_each_pair's_order": {"agree": 3, "disagree": 0, "too_close_to_tell": 3}, "mean_difference": -0.07, "mean_absolute_difference_as_percent_of_the_mean_size": 17.9, "mean_absolute_difference_in_changes_between_members_as_percent_of_their_mean_size": 60.0}}}]}